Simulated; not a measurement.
{"reaction": "Pt(MeCp)(CH3)3 + (CH3)2NNH2 → Pt(CH3N(CH3)NH)(MeCp)(CH3)2 + CH4", "what": "Protolysis in the gas: the CH3N(CH3)NH of (CH3)2NNH2 takes the place of CH3 on Pt, and that leaves with its H.", "abbreviations": {"MeCp": "methylcyclopentadienyl, C6H7"}, "about": "One reaction of two uncharged molecules in the gas. The first is a precursor for atomic layer or chemical vapour deposition, a fragment of one or the product of its earlier exchanges, and the other a co-reactant, etchant, by-product or radical that it may meet. Such reactions run where doses overlap, and are only analogues of those on a surface. The reaction was listed by rule, so the same pair may react faster in another way, and its molecules may never have been made. Each is taken as a monomer, though some, such as BH3 and many of Al's, dimerise. Formulas show which atoms are joined, and no multiple bonds.", "method": {"program": "PySCF 2.15.1, in Gaussian basis sets with density fitting. Elements beyond Kr have scalar-relativistic core potentials, and lighter ones no relativity.", "search": "The learned potential OrbMol-v2 searched each molecule's shapes, conformers and spins. It sought the path from random guesses with the bonds half made, and by drawing the free molecules together, and followed each saddle down on both sides. Isomers of one complex are taken to interconvert freely.", "structures": "The lowest few forms of each molecule and the lowest path's saddles were relaxed in ωB97X-D3(BJ), in def2-TZVP with def2-SVP on C and H. So were that path's intermediates, and the reactants' complex and the deepest one where the potential binds them by over 34 kJ/mol, in one whole spin. That functional also gave the harmonic vibrations (by finite differences), the dipoles, the Mayer bond orders and the Hirshfeld charges, whose free atoms are spherical, spin-restricted Hartree–Fock ones.", "energies": "Single points on those structures in def2-TZVPD, with no counterpoise correction. ωB97M-V is the main method, and each molecule has the spin that is lowest in it. Open shells are unrestricted, and so is a singlet saddle, pair's complex or molecule with a partly filled d shell, where ωB97X-D3(BJ) finds that lower. Those states were tested for stability only in that functional, from which the others start. The d⁰ molecules of Cr, Ru and Os were tested too, unless a doubt says otherwise, but are taken as open shells only where all four functionals prefer that by 8 kJ/mol or more, since exact exchange favours it. Other singlet molecules are restricted and untested. r²SCAN has no exact exchange, and usually puts barriers too low. Spin–orbit coupling is left out, but for the levels of free O, OH and halogen atoms, which are from separate first-order PBE0 runs in our DFT code.", "thermal_terms": "Ideal gases at 1 bar, of rigid rotors with unscaled harmonic vibrations, each in one conformer. The entropy of modes under about 100 cm⁻¹ is damped by Grimme's formula. All the methods share these terms.", "rates": "Transition-state theory from the free reactants over each saddle, with Eckart's tunnelling. That is in series with their meeting, as hard spheres 5 Å across, and with the products' parting, by detailed balance with such a meeting (or for a single product, with its falling apart at kT/h). They're forward rates, in the limit of high pressure, with any complex in a steady state. An error of 10 kJ/mol changes one eightfold at 300 °C. The shared entropies' error can be tenfold too, and isn't in the spread."}, "known_errors": ["Against measurements on small molecules, ωB97M-V missed three of our five marks. Its reaction enthalpies are off by 7 kJ/mol on average (8%) in 27 cases with no transition metal, which passed, and by 20 (24%) in 14 with one, which missed. Its 16 rates of abstraction are off threefold on average, which passed. Its 12 other rates are off twentyfold, and their changes between like cases by 106%, which missed. The worst are its only two of transition metals: Ti(NMe2)4 with NH3 is ten million times too slow, for no known reason, and Fe(CO)4 with H2, which changes spin, 20,000 times too fast. Its 20 activation energies are off by 7 kJ/mol (42%), which missed. In that order CCSD(T), which lacks that Ti case, is off by 6%, 16%, elevenfold, eightfold and 21%. Four more cases have no calculated rate. Nearly all the rates are of silanes and germanes, and none is of Mo, W, Ru, Rh or Ir, nor of an exchange between centres, a silylation, an addition to an oxo or a transfer of O.", "In 47 random cases with a rate, most of them small, a separate search from other random starts gave one over ten times higher in 1 (2%), by 300,000 times, and over ten times lower in 2.", "DFT refines only the potential's lowest saddle for a stage, unless that fails. "], "molecules": {"Pt(MeCp)(CH3)3": {"spin": "singlet", "reacting_bonds": ["Pt–C 2.05 Å, order 0.95"], "charges_e": ["Pt +0.49"], "dipole_D": 1.75, "symmetry_number": 1}, "(CH3)2NNH2": {"spin": "singlet", "reacting_bonds": ["H–N 1.01 Å, order 0.99"], "dipole_D": 1.7, "symmetry_number": 1}, "Pt(CH3N(CH3)NH)(MeCp)(CH3)2": {"spin": "singlet", "reacting_bonds": ["Pt–N 2.02 Å, order 0.76"], "charges_e": ["Pt +0.53"], "dipole_D": 1.61, "symmetry_number": 1}, "CH4": {"spin": "singlet", "reacting_bonds": ["H–C 1.10 Å, order 1.00"], "dipole_D": 0.0, "symmetry_number": 12}}, "reaction_enthalpy_at_298_K_kJ_mol": {"ωB97M-V": 5.7, "PW6B95-D3(BJ)": 1.8, "PBE0-D3(BJ)": 4.7, "r²SCAN-D4": -6.4, "range": "12.1 kJ/mol, of values near zero", "signs": "differ"}, "of_which_zero_point_kJ_mol": -4.5, "reaction_entropy_at_298_K_J_mol_K": -56.3, "ωB97M-V_reaction_free_energy_at_1_bar_kJ_mol": {"100 °C": 26.6, "200 °C": 32.1, "300 °C": 37.5, "400 °C": 42.9}, "paths": [{"whole_spin": "singlet", "tries": 176, "path": "The lowest found. A lower one may exist.", "stages": [{"saddle_between": "the reactants' complex and the products' complex, by descents on the potential, whose saddle is like this one", "imaginary_mode_cm-1": "1557i", "enthalpy_over_the_free_reactants_at_298_K_kJ_mol": {"ωB97M-V": 190.7, "PBE0-D3(BJ)": 177.0, "r²SCAN-D4": 164.2, "range": "26.5 kJ/mol, 15% of their mean size", "signs": "agree"}, "of_which_zero_point_kJ_mol": -7.4, "entropy_at_298_K_J_mol_K": -210.8, "parting": ["Pt–C 2.34 Å, order 0.46", "H–N 1.30 Å, order 0.36"], "forming": ["Pt–N 2.14 Å, order 0.41; summed over that group's 2 donor atoms, 0.61", "H–C 1.42 Å, order 0.49"], "charge_on_the_first_reactants_atoms_e": -0.09, "structure_Å": "Pt 0.00 0.00 0.00; C 0.62 1.12 1.95; H 0.10 0.48 2.68; H 0.52 2.16 2.32; H 1.70 0.90 1.98; C 1.91 -0.16 -0.66; H 2.60 0.18 0.13; H 2.17 -1.19 -0.93; H 2.02 0.48 -1.54; C -0.53 -0.90 -1.76; H -1.53 -1.35 -1.67; H -0.55 -0.15 -2.57; H 0.17 -1.69 -2.06; C -2.42 -2.30 1.04; H -3.15 -2.55 1.82; H -2.74 -1.36 0.55; H -2.46 -3.09 0.26; C -1.04 -2.18 1.61; C -0.68 -2.33 2.91; H -1.36 -2.52 3.74; C 0.79 -2.22 3.03; H 1.34 -2.30 3.96; C 1.30 -1.99 1.80; H 2.36 -1.87 1.56; C 0.20 -1.90 0.80; H 0.32 -2.61 -0.04; C -2.92 1.14 -0.92; H -2.41 0.82 -1.83; H -3.70 0.42 -0.68; H -3.39 2.13 -1.10; N -1.96 1.21 0.18; C -2.61 1.66 1.42; H -3.05 2.67 1.29; H -1.87 1.69 2.23; H -3.39 0.94 1.68; N -0.81 1.98 -0.16; H -0.01 1.77 0.85; H -0.95 2.66 -0.89"}]}], "rates": {"°C": [100, 200, 300, 400], "log10_rate_constant_cm3_per_molecule_and_s": {"ωB97M-V": [-43.1, -37.7, -33.9, -31.3], "PBE0-D3(BJ)": [-41.2, -36.2, -32.7, -30.2], "r²SCAN-D4": [-39.4, -34.7, -31.5, -29.2], "range": [3.7, 3.0, 2.4, 2.1]}, "ωB97M-V_log10_chance_per_collision": [-33.6, -28.2, -24.5, -21.9], "ωB97M-V_limited_at_300_°C_by": "a saddle", "ωB97M-V_tunnelling_factor_at_the_highest_saddle": [9.5, 3.2, 2.1, 1.7]}, "doubts": ["Some of these results are doubtful; see the notes after them."], "notes_on_the_results": {"doubts": ["The singlet saddle didn't converge in PW6B95-D3(BJ)."]}, "run_times": ["search over shapes, conformers and spins, with the learned potential OrbMol-v2, 2 runs (26 to 33 atoms): 144 to 463 s each on 16 vCPUs (AMD EPYC).", "ωB97X-D3(BJ) relaxations and vibrations, and single points in four functionals, in PySCF (26 atoms): 2,424 s on 8 vCPUs (Intel Xeon).", "search over shapes, conformers and spins, with the learned potential OrbMol-v2, 2 runs (5 to 12 atoms): 9 to 20 s each on 4 vCPUs (Intel Xeon).", "ωB97X-D3(BJ) relaxations and vibrations, and single points in four functionals, in PySCF, 2 runs (5 to 12 atoms): 15 to 291 s each on 4 vCPUs (AMD EPYC).", "ωB97X-D3(BJ) relaxations and vibrations, and single points in four functionals, in PySCF (33 atoms): 4,790 s on 16 vCPUs (AMD EPYC).", "search for a reaction's path, with the learned potential OrbMol-v2, 2 runs (38 atoms): 2,636 to 3,189 s each on 16 vCPUs (AMD EPYC).", "ωB97X-D3(BJ) saddle search and vibrations, and single points in four functionals, in PySCF (38 atoms): 12,306 s on 16 vCPUs (Intel Xeon)."]}